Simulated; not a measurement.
{"formula": "Sr2(SeO4)F2", "space_group": "C2/c", "property": "lattice thermal conductivity", "of": {"temperature_K": 300}, "method": {"name": "the phonons' Boltzmann equation with three-phonon, four-phonon and isotope scattering, and wave-like tunnelling between branches, on forces from r²SCAN", "program": "The DFT code, phono3py 4.13 and FourPhonon 1.3, with our own scripts for the force constants", "known_error": "In our test of r²SCAN near 300 K on 44 crystals that are bonded in three dimensions, it lay typically 13% above single crystals' measured values and 50% above polycrystals', and one in ten was off by a factor of 2."}, "notes": ["The crystal is taken as perfectly ordered, and any mixing of its elements on one kind of site, as in a solid solution, would usually lower the conductivity, and greatly if their masses differ widely.", "The conductivity is a mean over directions, for the perfect lattice as it is at 0 K, whether or not that survives to this temperature.", "The force constants were fitted to the forces in 78 randomly displaced supercells, with Born charges found by perturbation theory with r²SCAN.", "The strongest bonds set the cubic forces' share, which says little of a loosely held atom.", "The carriers' medians are weighted by the heat that each mode carries, and that of the free path needn't be the product of the other two. These medians follow whichever modes still carry the heat, so more scattering can raise them.", "Branches are counted from the lowest at each wavevector.", "The phonons' mesh has 462 wavevectors, and a listed mode's share of the heat is that of all its equivalent wavevectors together. The modes nearest Γ also stand for the longer waves that the mesh misses, so their shares, and those of the lowest frequencies, depend on the mesh.", "Tunnelling between branches is in the conductivity, and is left out of the shares of the heat and of the medians.", "An element's sites are numbered in the order in which the structure lists them.", "Wavevectors q are in the reciprocal axes of the conventional cell.", "The remaining notes are on the crystal's structure and ground state.", "The gap in r²SCAN is typically 20 to 30% too narrow, by our tests."], "values": {"conductivity_W_per_m_K": 2.1, "conductivity_by_axis_W_per_m_K": {"a": 1.9, "b": 2.0, "c": 2.3}, "isotopically_pure_conductivity_W_per_m_K": 2.1, "conductivity_in_100_nm_grains_W_per_m_K": 1.8, "conductivity_by_axis_within_one_100_nm_grain_W_per_m_K": {"a": 1.6, "b": 1.8, "c": 2.0}, "frequency_below_which_heat_is_carried_in_100_nm_grains_cm-1": {"50%": 67, "90%": 294}, "percent_of_heat_by_the_lowest_three_branches_in_100_nm_grains": 55, "lattice_thermal_diffusivity_mm2_per_s": 0.9, "isochoric_heat_capacity_MJ_per_m3_K": 2.29, "heat_carriers": {"median_free_path_nm": 6.9, "median_speed_km_per_s": 2.2, "median_lifetime_ps": 3.0, "percent_of_heat_capacity_that_carries_half_the_heat": 1.9}, "frequency_below_which_heat_is_carried_cm-1": {"50%": 59, "90%": 224}, "percent_of_heat_by_frequency_cm-1": {"0 to 50": 43, "50 to 100": 29, "100 to 150": 13, "150 to 200": 4, "200 to 250": 1, "250 to 300": 1, "300 to 350": 2, "350 to 400": 2, "over 400": 5}, "percent_of_heat_by_branch": {"1": 21, "2": 20, "3": 19, "4": 5, "5": 3, "6": 2, "7 to 54": 29}, "modes_that_carry_the_most_heat": [{"branch": 3, "at": "q = (0, 0, 1/7)", "equivalent_wavevectors": 2, "frequency_cm-1": 29, "speed_km_per_s": 5.0, "lifetime_ps": 18, "percent_of_heat": 2.6}, {"branch": 3, "at": "q = (0, 1/11, 1/7)", "equivalent_wavevectors": 4, "frequency_cm-1": 45, "speed_km_per_s": 5.0, "lifetime_ps": 7.6, "percent_of_heat": 2.2}, {"branch": 1, "at": "q = (0, 0, 1/7)", "equivalent_wavevectors": 2, "frequency_cm-1": 13, "speed_km_per_s": 3.4, "lifetime_ps": 31, "percent_of_heat": 2.0}, {"branch": 3, "at": "q = (0, 1/11, 0)", "equivalent_wavevectors": 2, "frequency_cm-1": 32, "speed_km_per_s": 4.8, "lifetime_ps": 12, "percent_of_heat": 1.9}, {"branch": 3, "at": "q = (1/3, 0, 0)", "equivalent_wavevectors": 2, "frequency_cm-1": 34, "speed_km_per_s": 3.9, "lifetime_ps": 14, "percent_of_heat": 1.8}, {"branch": 1, "at": "q = (1/3, 1/11, −1/7)", "equivalent_wavevectors": 4, "frequency_cm-1": 21, "speed_km_per_s": 3.0, "lifetime_ps": 14, "percent_of_heat": 1.6}, {"branch": 2, "at": "q = (0, 1/11, 0)", "equivalent_wavevectors": 2, "frequency_cm-1": 21, "speed_km_per_s": 3.1, "lifetime_ps": 20, "percent_of_heat": 1.3}, {"branch": 2, "at": "q = (0, 1/11, 1/7)", "equivalent_wavevectors": 4, "frequency_cm-1": 23, "speed_km_per_s": 2.6, "lifetime_ps": 16, "percent_of_heat": 1.3}], "heat_capacity_weighted_anharmonic_linewidth_percent_of_frequency": 2.9, "cubic_forces_at_classical_thermal_displacements_percent_of_harmonic": 17, "four_phonon_percent_of_heat_carrying_phonons_scattering": 13, "tunnelling_percent_of_conductivity": 16}, "structure": {"cell": {"a": 13.871, "b": 4.566, "c": 8.744, "beta": 109.37}, "sites": [["Sr", "8f", 0.1635, 0.0221, 0.0796], ["Se", "4e", 0, 0.4562, 0.25], ["O", "8f", 0.0017, 0.2407, 0.4024], ["O", "8f", 0.1041, 0.343, 0.8021], ["F", "8f", 0.2452, 0.463, 0.6229]], "relaxed_in": "r²SCAN", "starting_structure": "a guess, made by putting other elements into another crystal's structure, and relaxing or resizing it with learned potentials"}, "ground_state": {"method": "r²SCAN", "program": "dft", "energy_above_hull_meV_per_atom": 2, "magnetic_order": "none"}, "notes_on_the_results": {"notes": ["The conductivity would be 14% higher without four-phonon scattering, and unchanged in the relaxation-time approximation.", "Our own correction for the longest sound waves, which phono3py's mesh samples poorly, gives 9% of the conductivity.", "The grains' walls are taken to scatter every phonon. The conductivity in grains includes 0.33 W/(m K) of tunnelling, which was calculated again with the walls' scattering added to the modes' widths. The values by axis within one grain include tunnelling.", "Tunnelling isn't calculated again for the mean values without four-phonon scattering and with one isotope of each element, but is held at 0.33 W/(m K).", "By the fitted force constants, the lowest optical mode at Γ is 69 cm⁻¹, with 74% of its kinetic energy on Sr and 16% on O; and the lowest mode of the waves that double the cell, at q = (1, 0, 1/2), is 31 cm⁻¹, with 54% of its kinetic energy on Sr, 19% on Se and 17% on O (12% on O2). Under 40 cm⁻¹ the fit can be off by tens of cm⁻¹, and can hide a weak instability. A mode can be low because its atoms are heavy, so these shares needn't show which atom is held most loosely.", "A separate calculation of its harmonic spectrum, by frozen waves, found no imaginary mode at its own wavevectors."]}, "run_times": {"this_property": ["Drawing of randomly displaced supercells: 2 s on 4 vCPUs (AMD EPYC).", "r²SCAN single point, 68 runs: from 6 s (54 atoms, 2×2×2 k-mesh) to 20 s (90 atoms, 6 k-points) on 16 vCPUs, summing to 13 min.", "r²SCAN single point, 14 runs: from 16 s (54 atoms, 6 k-points) to 29 s (90 atoms, 2 k-points) on 4 vCPUs (AMD EPYC), summing to 5.0 min.", "r²SCAN DFPT permittivity and Born charges with their ground state (18 atoms, 36 k-points, further k-points of its own for the field's response): 15 s on 16 vCPUs (AMD EPYC).", "phono3py and FourPhonon, phonon Boltzmann transport with three-phonon scattering and randomly sampled four-phonon processes, after a fit of force constants to given forces (18 atoms, 462 three-phonon q-points): 5.8 min on 16 vCPUs (Intel Xeon).", "Together these used 5.3 vCPU-hours."]}}